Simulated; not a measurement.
{"formula": "Cm3Os2O10", "space_group": "P-1", "property": "orbital make-up of the electronic states", "method": {"name": "r²SCAN, with Löwdin's projections of the states", "program": "our DFT code", "known_error": "In our tests on 61 crystals, our DFT code and VASP agreed within 0.05 eV on a centre and 1 point on a share nine times in ten, but another choice of orbitals often changes a share by 10 to 60% of itself, and typically moves a centre by 0.1 eV, or by 0.3 for an early metal's d and 0.7 for a metal's p."}, "notes": ["Our DFT code projects the states on free atoms' orbitals, made orthogonal by Löwdin's method, and our own script averages over energy, so counts and shares are approximate.", "A shell's centre is the mean energy of the middle 80% of its filled states, over all its element's atoms, and its marks are the means around their 10% and 90% points. Its count includes its share of the bonds, so a formally empty shell has one too.", "What a shell has below the lowest energy that is counted, as in the 2s bands of N, O and F, is left out, so its count can be short.", "Energies are from the Fermi level, and states are counted down to −12 eV. A shell may have gaps between its marks, so its centre is a mean and needn't be a level. Weight in a distant band can pull a mark far out, and the centre too.", "In reality the 5f states of Cm are much changed by spin–orbit coupling and by correlation, which are left out, so their figures are only a rough guide.", "Densities of states are of both spins, and are converged to about 5%, except beside narrow peaks and in dips. Those at the Fermi level are averaged over about 0.1 eV, so beside a steep edge they take in its tail.", "The rest of the states lies in shells that aren't named, such as most elements' outer s, or in no orbital, as between the atoms. Most metals' empty p shells aren't projected on, so their neighbours' counts and shares take in part of that weight.", "The d shell of Cm is wide enough to take in part of the neighbours' states, so its weight in the filled states and at the Fermi level can be too high.", "These states are calculated without spin–orbit coupling, which would split Os 5d.", "The remaining notes are on the crystal's structure and ground state.", "Nearly all the compounds of Cm from which the hull is built are copies of like elements' compounds, so a missing competing phase is likelier than usual.", "Without a U, r²SCAN can turn an insulating oxide or halide with moments into a metal.", "r²SCAN can choose the wrong magnetic order in a metal."], "structure": {"cell": {"a": 5.436, "b": 5.445, "c": 7.077, "alpha": 72.06, "beta": 71.62, "gamma": 89.27}, "sites": [["Cm", "1a", 0, 0, 0], ["Cm", "2i", 0.2557, 0.7469, 0.518], ["Os", "2i", 0.3666, 0.3696, 0.1717], ["O", "2i", 0.0818, 0.5708, 0.1871], ["O", "2i", 0.1122, 0.0686, 0.2817], ["O", "2i", 0.31, 0.3462, 0.4639], ["O", "2i", 0.3771, 0.8664, 0.7763], ["O", "2i", 0.3897, 0.3213, 0.9021]], "relaxed_in": "r²SCAN", "starting_structure": "a guess, made by putting other elements into another crystal's structure, with its cell estimated from like compounds, by learned potentials and a fit to DFT's volumes"}, "values": {"filled_shells": {"Cm 6d": {"electrons_per_atom": 1.1, "centre_eV": -4.29, "lower_mark_eV": -7.0, "upper_mark_eV": -1.6}, "Cm 5f": {"electrons_per_atom": 7.1, "centre_eV": -1.79, "lower_mark_eV": -3.1, "upper_mark_eV": -1.2}, "Os 5d": {"electrons_per_atom": 5.2, "centre_eV": -5.52, "lower_mark_eV": -7.5, "upper_mark_eV": -0.8}, "O 2p": {"electrons_per_atom": 4.8, "centre_eV": -3.86, "lower_mark_eV": -6.8, "upper_mark_eV": -1.6}}, "states_at_the_fermi_level_per_eV_per_atom": 0.065, "mean_states_per_eV_per_atom_in_ranges_from_the_fermi_level": {"−1.5 to 0 eV": 0.5, "−0.3 to 0 eV": 0.27, "0 to 0.3 eV": 0.08, "0 to 1.5 eV": 0.22}, "shares_at_the_fermi_level_percent": {"O 2p": 46, "Os 5d": 44, "Cm 5f": 4, "Cm 6d": 4, "the rest": 2}, "states_at_the_fermi_level_per_eV_per_atom_of_its_element": {"Cm 6d": 0.012, "Cm 5f": 0.013, "Os 5d": 0.21, "O 2p": 0.045}}, "ground_state": {"method": "r²SCAN", "program": "our DFT code", "energy_above_hull_meV_per_atom": 0, "magnetic_order": "antiferromagnetic"}, "notes_on_the_results": {"notes": ["Within 1.5 eV of the Fermi level the density of states, per eV and atom and averaged over about 0.1 eV, is highest (1.57) at the lower end of that range. Unaveraged, it is under 0.002, as in a gap or a very light band, from about +1.33 to +1.53 eV.", "The remaining notes are on the crystal's structure and ground state.", "The crystal's relaxation began in space group C2/m with 15 atoms in the primitive cell, and didn't keep that symmetry.", "Spin–orbit coupling takes the ground state's density of states at the Fermi level from 0.06 to 0.11 per eV per atom."]}, "run_times": {"this_property": ["Our DFT code, r²SCAN single point with density of states (30 atoms, 147 k-points, 864-point k-mesh for the density of states, spin-polarised): 5.8 min on 16 vCPUs (Intel Xeon)."]}}